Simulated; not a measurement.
{"property": "nucleation of a metal on a surface: a small cluster, flat against heaped", "metal": "W", "atoms": 4, "substrate": "bare TiN(100)", "series": ["W clusters on bare TiN(100), by the number of atoms", "Clusters of 4 atoms on bare TiN(100), by the metal", "Clusters of 4 W atoms, by the substrate"], "slab": "The slab was cut from the bulk crystal, with 4 atomic layers. The lowest 2 are held at the bulk's places. Its cell has 104 atoms. ", "method": "Plane-wave PAW DFT, with a dipole correction, a 3×3 k-mesh and 0.15 eV of Gaussian smearing, from which the energies are extrapolated to none. r²SCAN+rVV10 (cutoff 510 eV) chose the structures. RPBE (510 eV) and PBEsol (510 eV) relaxed those again wherever they give a value, with no wider search. All are on r²SCAN+rVV10's lattice. In the DFT code each final energy had a search for lower electronic states with collinear spins, which doesn't try every magnetic order. There is no spin–orbit, zero-point or thermal term, and no vibrations were calculated. The free atom is in each method's lowest state, which needn't be the real atom's.", "search": "The learned potentials PET-MAD-S v1.6.0 and PET-OMat-S v1.0.0 (with D3) and a third one relaxed 490 random, grown and altered starts, and any that split or came within 4.3 Å of its periodic image was dropped. r²SCAN+rVV10 at 450 eV on a 2×2 k-mesh shifted off Γ began to relax 16 of their low structures, and went on with 4, of which 2 had the full settings. A potential also chose some of the relaxations' steps, but every structure here ends on DFT's own forces (at most 0.06 eV/Å, or 0.08 in the other relaxed methods).", "definitions": "A cluster is heaped if an atom sits on top of others, or stands over 1.2 Å above one and clearly further from the slab, so an upright one counts. Any other is called flat, and can be tilted, puckered or even three-dimensional. Either may be a saddle. One under which a bond of the slab has parted counts apart, as reacted. Reactions, alloying and defects weren't searched for. But for their difference, the energies are of the lower of flat and heaped, and a positive binding is a gain.", "known_errors": "This method missed our own marks against measurements. In r²SCAN+rVV10, dimers' binding on metals had a median error of 47% (0.09 eV; always guessing the measured median gives 34%), too strong in 6 of 14, with the right sign in 10 of 11 changes over 0.1 eV. Lone atoms' binding, nearly all on metals, had a median error of 26% (0.53 eV; always guessing the measured median gives 15%), too strong in 21 of 26, with the right sign in 48 of 62 changes over 0.1 eV. Whether the flat cluster of six is the lower gave the observed wetting in 50 of 59 pairs, and wrongly said 'wets' in 9 and 'does not wet' in 0, while guessing that metals alone are wetted gets 50. No nitride, silica or passivated face was among these. A search of twice the effort from another seed, on 25 random pairs of this sort, ended over 0.1 eV lower for 8 of 129 structures and as much higher for 1 (by at most 1.2 eV, or 11% of that one's binding against free atoms). It found 6 forms that the first hadn't, and missed 3. With a denser mesh (and a metal one layer thicker) or a wider sheet, the binding per atom of 12 clusters of four against free atoms moved by at most 0.09 eV (2%). Heaped less flat moved by at most 0.11 eV (10% of its mean size), but for one case whose new search missed the lowest heap, by 2.0 eV.", "doubts": ["Some of these results are doubtful; see the notes after them."], "energies_eV": {"heaped less flat, for the whole cluster (positive if flat is lower)": {"r²SCAN+rVV10": 2.22, "RPBE": 1.65, "PBEsol": 2.36}, "binding per atom, against lone adatoms": {"r²SCAN+rVV10": 2.42, "RPBE": 2.34, "PBEsol": 2.56}, "binding of the last atom, against a lone adatom": {"r²SCAN+rVV10": 4.31, "RPBE": 4.08, "PBEsol": 4.47}, "energy per atom over the bulk metal": {"r²SCAN+rVV10": 2.66, "RPBE": 2.54, "PBEsol": 2.54}, "binding per atom, against free atoms": {"r²SCAN+rVV10": 5.69, "RPBE": 5.12, "PBEsol": 6.61}, "binding against two clusters, of 2 and 2 atoms": {"r²SCAN+rVV10": 4.19, "RPBE": 3.66, "PBEsol": 4.04}}, "agreement_on_the_sign": {"heaped less flat, for the whole cluster (positive if flat is lower)": "all 3 methods agree", "binding per atom, against lone adatoms": "all 3 methods agree"}, "structures_in_r²SCAN+rVV10": {"surface_cell_ang": [[10.77, 0.0], [0.0, 10.77]], "flat": {"shape": "planar", "raised_atoms": 0, "distances_between_neighbours_ang": [2.45, 2.45, 2.46, 2.46, 3.08], "each_atom's_nearest_in_the_slab_ang": ["N 1.97", "N 2.04", "N 2.04", "N 1.97"], "heights_over_the_clean_slab's_highest_atom_but_H_ang": [1.84, 1.94, 1.94, 1.84], "largest_move_of_a_slab_atom_but_H_ang": 0.15, "bader_charge_e": 0.26, "atoms'_Hirshfeld_moments_muB": [0.7, 0.8, 0.8, 0.7], "moment_of_the_cell_muB": 4.0, "work_function_eV": 3.92, "binding_within_the_cluster_lifted_off_and_frozen_eV": 12.04, "binding_of_that_frozen_cluster_to_the_slab_eV": 10.71, "distance_to_its_periodic_image_ang": 7.1, "atoms_from_its_middle_ang": ["W -0.38 1.87 -0.05", "W -1.51 -0.30 0.05", "W 1.51 0.30 0.05", "W 0.38 -1.87 -0.05"], "nearest_slab_atoms_ang": ["N -0.42 2.10 -2.01", "N 0.42 -2.10 -2.01", "N -2.08 -0.42 -1.90", "N 2.08 0.42 -1.90", "Ti 0.00 0.00 -2.04", "Ti -2.59 1.72 -1.97", "Ti 2.59 -1.72 -1.97", "Ti -1.73 -2.59 -1.97", "Ti 1.73 2.59 -1.97", "Ti 0.86 -4.21 -2.01", "Ti -0.85 4.21 -2.01"]}, "heaped": {"shape": "three-dimensional", "raised_atoms": 1, "distances_between_neighbours_ang": [2.42, 2.42, 2.46, 2.46, 2.53, 2.88], "each_atom's_nearest_in_the_slab_ang": ["N 2.15", "N 2.15", "N 2.02", "Ti 4.07"], "heights_over_the_clean_slab's_highest_atom_but_H_ang": [2.03, 2.03, 1.93, 3.98], "largest_move_of_a_slab_atom_but_H_ang": 0.16, "bader_charge_e": 0.19, "atoms'_Hirshfeld_moments_muB": [0.3, 0.4, -0.4, 0.2], "moment_of_the_cell_muB": 0.7, "work_function_eV": 3.64, "binding_within_the_cluster_lifted_off_and_frozen_eV": 12.47, "binding_of_that_frozen_cluster_to_the_slab_eV": 8.06, "distance_to_its_periodic_image_ang": 8.0, "atoms_from_its_middle_ang": ["W -0.87 1.30 -0.46", "W -0.31 -1.53 -0.46", "W 1.32 0.26 -0.56", "W -0.14 -0.03 1.48"], "nearest_slab_atoms_ang": ["N 1.46 0.29 -2.58", "N -1.09 1.97 -2.49", "N -0.25 -2.24 -2.49", "Ti -0.76 -0.15 -2.53", "Ti 1.89 -1.87 -2.53", "Ti 1.04 2.46 -2.53", "Ti 3.58 0.71 -2.59", "Ti -2.38 -2.66 -2.59", "Ti -3.22 1.53 -2.59"]}}, "lone_adatom": {"binding_against_the_free_atom_eV": {"r²SCAN+rVV10": 3.26, "RPBE": 2.78, "PBEsol": 4.04}, "in_r²SCAN+rVV10": {"each_atom's_nearest_in_the_slab_ang": ["N 1.89"], "heights_over_the_clean_slab's_highest_atom_but_H_ang": [1.73], "largest_move_of_a_slab_atom_but_H_ang": 0.16, "bader_charge_e": -0.21, "atoms'_Hirshfeld_moments_muB": [1.0], "moment_of_the_cell_muB": 0.5, "work_function_eV": 2.8}}, "free_atom's_unpaired_electrons": {"r²SCAN+rVV10": 6.0, "RPBE": 6.0, "PBEsol": 6.0}, "bulk_metal_cohesive_energy_eV": {"r²SCAN+rVV10": 8.35, "RPBE": 7.66, "PBEsol": 9.14}, "clean_slab_in_r²SCAN+rVV10": {"work_function_eV": 2.77}, "other_runs": "Those of the lone adatom, the clean slab and the other references are in this pair's record of two atoms, and each smaller cluster's in its own.", "notes_on_the_results": {"doubts": ["The program questioned the state or energy of the heaped cluster in r²SCAN+rVV10 (unconfirmed_state)."]}, "run_times": ["relaxations with a learned potential, and not DFT, 5 runs (108 atoms): 1 to 15 s each on one shared H100.", "search for a cluster's structures on the learned potential PET-MAD-S v1.6.0 (108 atoms): 359 s on 8 vCPUs (AMD EPYC).", "search for a cluster's structures on the learned potential PET-OMat-S v1.0.0 (108 atoms): 515 s on 8 vCPUs (AMD EPYC).", "r²SCAN+rVV10 points of a first look at a cluster, in the DFT code, 6 runs (108 atoms): 119 to 210 s each on 16 vCPUs (AMD EPYC).", "r²SCAN+rVV10 points of a first look at a cluster (first steps chosen on PET-MAD-S v1.6.0, corrected to them), in the DFT code, 5 runs (108 atoms): 143 to 210 s each on 16 vCPUs (AMD EPYC).", "r²SCAN+rVV10 points of a first look at a cluster (first steps chosen on PET-OMat-S v1.0.0, corrected to them), in the DFT code, 5 runs (108 atoms): 120 to 459 s each on 16 vCPUs (AMD EPYC).", "r²SCAN+rVV10 points that relax a cluster (first steps chosen on PET-MAD-S v1.6.0, corrected to them), in the DFT code, 2 runs (108 atoms): 119 to 148 s each on 16 vCPUs (AMD EPYC).", "r²SCAN+rVV10 points that relax a cluster, with the search for lower states (first steps chosen on PET-MAD-S v1.6.0, corrected to them), in the DFT code (108 atoms): 808 s on 32 vCPUs (AMD EPYC).", "r²SCAN+rVV10 points that relax a cluster, with the search for lower states, in the DFT code (108 atoms): 1,967 s on 32 vCPUs (AMD EPYC).", "RPBE points that relax a cluster, with the search for lower states (first steps chosen on PET-MAD-S v1.6.0, corrected to them), in the DFT code (108 atoms): 641 s on 32 vCPUs (AMD EPYC).", "PBEsol points that relax a cluster, with the search for lower states (first steps chosen on PET-MAD-S v1.6.0, corrected to them), in the DFT code (108 atoms): 449 s on 32 vCPUs (AMD EPYC).", "r²SCAN+rVV10 single points of a cluster lifted off its slab, with the search for lower states, in the DFT code, 2 runs (4 atoms): 210 to 523 s each on 8 vCPUs (AMD EPYC).", "RPBE points that relax a cluster, with the search for lower states, in the DFT code (108 atoms): 524 s on 32 vCPUs (AMD EPYC).", "PBEsol points that relax a cluster, with the search for lower states, in the DFT code (108 atoms): 372 s on 32 vCPUs (AMD EPYC)."]}